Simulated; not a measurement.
{"reaction": "MoOF4 + NH3 → Mo(NH2)(OH)F4", "what": "Addition in the gas: the H–NH2 bond of NH3 adds across Mo=O, with NH2 going to Mo.", "about": "One reaction of two uncharged molecules in the gas. The first is a precursor for atomic layer or chemical vapour deposition, a fragment of one or the product of its earlier exchanges, and the other a co-reactant, etchant, by-product or radical that it may meet. Such reactions run where doses overlap, and are only analogues of those on a surface. The reaction was listed by rule, so the same pair may react faster in another way, and its molecules may never have been made. Each is taken as a monomer, though some, such as BH3 and many of Al's, dimerise. Formulas show which atoms are joined, and no multiple bonds.", "method": {"program": "PySCF 2.15.1, in Gaussian basis sets with density fitting. Elements beyond Kr have scalar-relativistic core potentials, and lighter ones no relativity.", "search": "The learned potential OrbMol-v2 searched each molecule's shapes, conformers and spins. It sought the path from random guesses with the bonds half made, and by drawing the free molecules together, and followed each saddle down on both sides. Isomers of one complex are taken to interconvert freely.", "structures": "The lowest few forms of each molecule and the lowest path's saddles were relaxed in ωB97X-D3(BJ), in def2-TZVP with def2-SVP on C and H. So were that path's intermediates, and the reactants' complex and the deepest one where the potential binds them by over 34 kJ/mol, in one whole spin. That functional also gave the harmonic vibrations (by finite differences), the dipoles, the Mayer bond orders and the Hirshfeld charges, whose free atoms are spherical, spin-restricted Hartree–Fock ones. A structure that is marked as repeated is ωB97X-V's instead, as are its vibrations.", "energies": "Single points on those structures in def2-TZVPD, with no counterpoise correction. ωB97M-V is the main method, and each molecule has the spin that is lowest in it. Open shells are unrestricted, and so is a singlet saddle, pair's complex or molecule with a partly filled d shell, where ωB97X-D3(BJ) finds that lower. Those states were tested for stability only in that functional, from which the others start. The d⁰ molecules of Cr, Ru and Os were tested too, unless a doubt says otherwise, but are taken as open shells only where all four functionals prefer that by 8 kJ/mol or more, since exact exchange favours it. Other singlet molecules are restricted and untested. r²SCAN has no exact exchange, and usually puts barriers too low. Spin–orbit coupling is left out, but for the levels of free O, OH and halogen atoms, which are from separate first-order PBE0 runs in our DFT code.", "CCSD(T)": "On restricted Hartree–Fock orbitals with a frozen core, in def2-TZVPP, plus MP2's change on going to def2-QZVPP. It isn't extrapolated to a complete basis. Transition metals' outer s and p shells, and the d shells of Ga to Br and In to I, are correlated in these valence bases with no counterpoise correction, which overbinds their saddles and complexes (by up to 26 kJ/mol, or 39%, in a few tests in MP2).", "thermal_terms": "Ideal gases at 1 bar, of rigid rotors with unscaled harmonic vibrations, each in one conformer. The entropy of modes under about 100 cm⁻¹ is damped by Grimme's formula. All the methods share these terms.", "rates": "Transition-state theory from the free reactants over each saddle, with Eckart's tunnelling. That is in series with their meeting, as hard spheres 5 Å across, and with the products' parting, by detailed balance with such a meeting (or for a single product, with its falling apart at kT/h). They're forward rates, in the limit of high pressure, with any complex in a steady state. An error of 10 kJ/mol changes one eightfold at 300 °C. The shared entropies' error can be tenfold too, and isn't in the spread."}, "known_errors": ["Against measurements on small molecules, ωB97M-V missed three of our five marks. Its reaction enthalpies are off by 7 kJ/mol on average (8%) in 27 cases with no transition metal, which passed, and by 20 (24%) in 14 with one, which missed. Its 16 rates of abstraction are off threefold on average, which passed. Its 12 other rates are off twentyfold, and their changes between like cases by 106%, which missed. The worst are its only two of transition metals: Ti(NMe2)4 with NH3 is ten million times too slow, for no known reason, and Fe(CO)4 with H2, which changes spin, 20,000 times too fast. Its 20 activation energies are off by 7 kJ/mol (42%), which missed. In that order CCSD(T), which lacks that Ti case, is off by 6%, 16%, elevenfold, eightfold and 21%. Four more cases have no calculated rate. Nearly all the rates are of silanes and germanes, and none is of Mo, W, Ru, Rh or Ir, nor of an exchange between centres, a silylation, an addition to an oxo or a transfer of O.", "In 47 random cases with a rate, most of them small, a separate search from other random starts gave one over ten times higher in 1 (2%), by 300,000 times, and over ten times lower in 2.", "DFT refines only the potential's lowest saddle for a stage, unless that fails. "], "molecules": {"MoOF4": {"spin": "singlet", "charges_e": ["Mo +1.13"], "dipole_D": 0.24, "symmetry_number": 4}, "NH3": {"spin": "singlet", "reacting_bonds": ["H–N 1.01 Å, order 1.00"], "dipole_D": 1.7, "symmetry_number": 3}, "Mo(NH2)(OH)F4": {"spin": "singlet", "reacting_bonds": ["Mo–N 1.91 Å, order 1.34", "H–O 0.97 Å, order 0.92"], "charges_e": ["Mo +1.05"], "dipole_D": 3.71, "symmetry_number": 1}}, "the_parted_bond_in_the_product": "H–N 3.70 Å, order 0.00", "reaction_enthalpy_at_298_K_kJ_mol": {"ωB97M-V": 61.6, "PW6B95-D3(BJ)": 55.0, "PBE0-D3(BJ)": 53.3, "r²SCAN-D4": 40.9, "CCSD(T)": 69.3, "range": "28.4 kJ/mol, 51% of their mean size", "signs": "agree"}, "of_which_zero_point_kJ_mol": 7.6, "reaction_entropy_at_298_K_J_mol_K": -140.3, "ωB97M-V_reaction_free_energy_at_1_bar_kJ_mol": {"100 °C": 114.2, "200 °C": 128.2, "300 °C": 142.0, "400 °C": 155.5}, "paths": [{"whole_spin": "singlet", "tries": 192, "path": "The lowest found. A lower one may exist.", "stages": [{"repeated": "So it was repeated in ωB97X-V, which gave any structure and vibrations here. ", "saddle_between": "the reactants' complex and the product, by descents in DFT", "imaginary_mode_cm-1": "1114i", "enthalpy_over_the_free_reactants_at_298_K_kJ_mol": {"ωB97M-V": 147.8, "PW6B95-D3(BJ)": 142.9, "PBE0-D3(BJ)": 134.0, "r²SCAN-D4": 121.2, "CCSD(T)": 154.5, "range": "33.3 kJ/mol, 24% of their mean size", "signs": "agree"}, "of_which_zero_point_kJ_mol": -1.2, "entropy_at_298_K_J_mol_K": -142.7, "parting": ["H–N 1.48 Å, order 0.26"], "forming": ["Mo–N 2.12 Å, order 0.87", "H–O 1.09 Å, order 0.65"], "charge_on_the_first_reactants_atoms_e": -0.07, "structure_Å": "Mo 0.00 0.00 0.00; F -1.01 1.24 0.89; F 0.32 0.32 -1.79; F 1.48 1.06 0.22; F -1.67 -0.60 -0.52; O 0.39 -1.00 1.42; N 0.68 -1.91 -0.65; H 1.23 -1.88 -1.50; H 0.84 -1.80 0.82; H -0.09 -2.55 -0.81"}], "lowest_complexes_found": [{"what": "the reactants' complex", "enthalpy_over_the_free_reactants_at_298_K_kJ_mol": {"ωB97M-V": -53.9, "PW6B95-D3(BJ)": -52.9, "PBE0-D3(BJ)": -53.7, "r²SCAN-D4": -56.0, "range": "3.1 kJ/mol, 6% of their mean size", "signs": "agree"}, "entropy_at_298_K_J_mol_K": -133.4, "parting": ["H–N 1.02 Å, order 0.96"], "forming": ["Mo–N 2.26 Å, order 0.55", "H–O 2.85 Å, order 0.00"], "charge_on_the_first_reactants_atoms_e": -0.28}]}], "rates": {"°C": [100, 200, 300, 400], "log10_rate_constant_cm3_per_molecule_and_s": {"ωB97M-V": [-34.2, -29.8, -26.9, -24.8], "PW6B95-D3(BJ)": [-33.5, -29.3, -26.4, -24.4], "PBE0-D3(BJ)": [-32.3, -28.3, -25.6, -23.7], "r²SCAN-D4": [-30.5, -26.9, -24.5, -22.7], "CCSD(T)": [-35.1, -30.5, -27.5, -25.3], "range": [4.6, 3.6, 3.0, 2.6]}, "ωB97M-V_log10_chance_per_collision": [-24.9, -20.6, -17.7, -15.7], "ωB97M-V_limited_at_300_°C_by": "a saddle", "ωB97M-V_tunnelling_factor_at_the_highest_saddle": [2.5, 1.7, 1.4, 1.3]}, "doubts": ["A single product has to lose its energy in collisions, so at a reactor's low pressure the rate can be far lower, or the product may fall apart in another way."], "run_times": ["search over shapes, conformers and spins, with the learned potential OrbMol-v2, 3 runs (4 to 10 atoms): 12 to 45 s each on 4 vCPUs (AMD EPYC).", "ωB97X-D3(BJ) relaxations and vibrations, and single points in four functionals, in PySCF, 2 runs (6 to 10 atoms): 175 to 870 s each on 8 vCPUs (AMD EPYC).", "ωB97X-D3(BJ) relaxations and vibrations, and single points in four functionals, in PySCF (4 atoms): 16 s on 4 vCPUs (AMD EPYC).", "search for a reaction's path, with the learned potential OrbMol-v2, 2 runs (10 atoms): 164 to 366 s each on 16 vCPUs (AMD EPYC).", "ωB97X-D3(BJ) saddle search and vibrations, and single points in four functionals, in PySCF (10 atoms): 1,119 s on 8 vCPUs (Intel Xeon).", "ωB97X-V saddle search and vibrations, and single points in four functionals, in PySCF (10 atoms): 1,082 s on 32 vCPUs (AMD EPYC).", "ωB97X-D3(BJ) relaxation of a complex, its vibrations, and single points in four functionals, in PySCF (10 atoms): 715 s on 8 vCPUs (AMD EPYC).", "CCSD(T) in a triple-zeta basis, and MP2 in that and a quadruple-zeta one, in PySCF, 2 runs (10 atoms): 1,193 to 1,905 s each on 16 vCPUs (AMD EPYC).", "CCSD(T) in a triple-zeta basis, and MP2 in that and a quadruple-zeta one, in PySCF (6 atoms): 485 s on 8 vCPUs (AMD EPYC).", "CCSD(T) in a triple-zeta basis, and MP2 in that and a quadruple-zeta one, in PySCF (4 atoms): 8 s on 4 vCPUs (AMD EPYC)."]}